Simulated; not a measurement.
{"formula": "CeGdS3", "space_group": "Pnma", "property": "band gap", "method": {"name": "HSE06, without phonons or spin–orbit coupling", "program": "dft", "known_error": "We have no test on such magnets, and in our tests on 44 magnetic insulators of 3d metals HSE06 missed the measured gap by 0.7 eV on average."}, "notes": ["HSE06 with spin–orbit coupling isn't set up here for magnets.", "Spin–orbit coupling, which is left out, splits a partly filled f shell, and may change this gap markedly.", "Coordinates of k are in the reciprocal axes of the conventional cell.", "The remaining notes are on the crystal's structure and ground state.", "r²SCAN leaves the 4f electron of trivalent Ce at the Fermi level, which can make an insulator a metal. A partly filled 4f shell has several states in r²SCAN, and a calculation can end in one that is up to 0.1 eV per atom above the lowest.", "r²SCAN can choose the wrong magnetic order, or give one to a crystal that really has none."], "caution": "The crystal's structure or ground state is in some doubt; see the notes after the results.", "structure": {"cell": {"a": 7.455, "b": 4.034, "c": 15.486}, "sites": [["Ce", "4c", 0.1423, 0.25, 0.202], ["Gd", "4c", 0.2676, 0.25, 0.9564], ["S", "4c", 0.012, 0.25, 0.3945], ["S", "4c", 0.1498, 0.25, 0.7829], ["S", "4c", 0.3734, 0.25, 0.5636]], "relaxed_in": "r²SCAN", "starting_structure": "a guess, made by putting other elements into another crystal's structure, and relaxing or resizing it with learned potentials"}, "values": {"band_gap_eV": 1.55, "gap_type": "direct", "valence_top_at": "Γ", "conduction_bottom_at": "Γ", "least_direct_gap_eV": 1.55, "band_gap_with_spin_orbit_eV": null}, "ground_state": {"method": "r²SCAN", "program": "dft", "energy_above_hull_meV_per_atom": 0, "band_gap_eV": 0.23, "magnetic_order": "ferrimagnetic", "kind_of_order_is_decided_in_this_method": false}, "notes_on_the_results": {"notes": ["Both edges belong to the majority spin.", "The valence bands are as high at the zone-boundary point k = (0.5, 0, 0), to within 0.01 eV.", "The remaining notes are on the crystal's structure and ground state.", "Learned potentials relaxed some other structures of this formula and put them higher, and DFT didn't calculate them, so one may still be lower.", "The magnetic order is undecided, since the lowest states are too close to rank with confidence.", "A distortion to a lower symmetry shifts atoms by up to 0.02 Å, which is averaged out in the structure that is given."]}, "run_times": {"this_property": ["HSE06 single point with band energies, with its SCF unconverged, 2 runs (20 atoms, 20 k-points, bands at 6 k-points, spin-polarised): 4.3 to 10 min each on 16 vCPUs (Intel Xeon).", "PBEsol+U single point, with its SCF unconverged, 2 runs (20 atoms, 6 k-points, spin-polarised): 17 to 25 min each on 4 vCPUs (Intel Xeon).", "PBEsol+U single point, 2 runs (20 atoms, 6 k-points, spin-polarised): 61 s to 17 min each on 4 vCPUs (Intel Xeon).", "PBEsol+U search for the lowest filling of the orbitals (20 atoms, 6 k-points, spin-polarised, light settings): 2.4 min on 4 vCPUs (Intel Xeon).", "HSE06 single point with band energies (20 atoms, 20 k-points, bands at 6 k-points, spin-polarised): 65 min on 16 vCPUs (Intel Xeon).", "Together these used 25 vCPU-hours."]}}